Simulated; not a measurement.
{"formula": "KRaCuF6", "space_group": "P312", "property": "magnetic ground state among collinear orders", "method": {"name": "r²SCAN", "program": "dft", "known_error": "On insulators without a U in our tests, it told rightly whether a magnet has a net moment or is an antiferromagnet in 124 of 135, missed measured ordered moments by 0.4 μB on average, and gave an order to 9 of 22 that really have none."}, "notes": ["The moments are spins alone, and a site's is that within a sphere whose radius is about 0.4 of its atom's shortest bond.", "The values with spin–orbit coupling rest on a further run, with no atom moved and the spins started along c. All the others leave it out.", "Nearly all the compounds of Ra from which the hull is built are copies of like elements' compounds, so a missing competing phase is likelier than usual."], "caution": "Some of these results are doubtful; see the notes after them.", "structure": {"cell": {"a": 5.979, "c": 5.317}, "sites": [["K", "1a", 0, 0, 0], ["Ra", "1d", "1/3", "2/3", 0.5], ["Cu", "1e", "2/3", "1/3", 0], ["F", "6l", 0.4125, 0.0686, 0.2067]], "relaxed_in": "r²SCAN", "starting_structure": "a guess, made by putting other elements into a known structure and scaling its cell"}, "values": {"magnetic_order": "antiferromagnetic", "kind_of_order_is_decided_in_this_method": true, "net_moment_μB_per_formula_unit": 0.0, "site_moments_μB": {"Cu": [1.22, -1.22], "F": [0.12, -0.12]}, "with_spin_orbit": {"sizes_of_spin_moments_μB": {"Cu": 1.22}}, "without_it_on_the_same_k_points": {"sizes_of_spin_moments_μB": {"Cu": 1.22}}, "list_of_orders": [{"order": "the ground state's order (spins opposed in all of the Cu–Cu pairs at 5.32 Å and none at 5.98 Å)", "energy_meV_per_magnetic_atom": -1.9}, {"order": "spins opposed in none of the Cu–Cu pairs at 5.32 Å and 2/3 at 5.98 Å", "energy_meV_per_magnetic_atom": -1.2}, {"order": "spins opposed in all of the Cu–Cu pairs at 5.32 Å and 2/3 at 5.98 Å", "energy_meV_per_magnetic_atom": -0.6}, {"order": "parallel spins", "energy_meV_per_magnetic_atom": 0}]}, "ground_state": {"method": "r²SCAN", "program": "dft", "energy_above_hull_meV_per_atom": 63}, "notes_on_the_results": {"notes": ["By their coarse meshes of k-points, the list's energies can be several meV off.", "Spins are opposed in all of the Cu–Cu pairs at 5.32 Å and in none at 5.98 Å. The spins form alternating (001) layers, 5.3 Å apart.", "This is the lowest state found from nine collinear starts. The list's distances and energies, per Cu, are from rougher runs with fewer k-points, on the structure relaxed from parallel spins. With the full k-points, and relaxed only where that promised a gain, this state lies 1.9 meV per Cu below parallel spins. Relaxing this order promised next to no gain, so its structure is the one to which the parallel start relaxed. The list leaves out the state without moments, which lies at +1193.", "Without a U, the gap in r²SCAN of a compound with moments on an open d shell can be several times too narrow."]}}